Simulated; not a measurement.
{"formula": "Nb2V3Rh", "space_group": "P6_3/mmc", "property": "Bader charges", "method": {"name": "r²SCAN, with Bader's analysis of the density", "program": "our DFT code", "known_error": "In our tests on over 100 crystals, our DFT code's and VASP's mean charges of an element differed by 0.01 e in the median, and by about 0.3 e at most, in perchlorates, where our DFT code's match a calculation with all the electrons."}, "notes": ["A Bader charge is not an oxidation state: in a salt it's usually smaller, and in an alloy it also counts how the atoms share the space.", "Our own script averages the atoms' charges, and gives any maximum of the density on a bond between two like atoms of a non-metal or metalloid to those atoms.", "Electrons between the atoms, as in an electride, count as an atom's unless the density has a maximum there."], "values": {"mean_charges_e": {"Nb": 0.69, "V": 0.2, "Rh": -1.97}, "mean_basin_volumes_Å3": {"Nb": 16.1, "V": 12.7, "Rh": 20.4}}, "structure": {"cell": {"a": 5.008, "c": 8.356}, "sites": [["Nb", "4f", "1/3", "2/3", 0.0565], ["V", "6h", 0.8283, 0.6566, 0.25], ["Rh", "2a", 0, 0, 0]], "relaxed_in": "r²SCAN", "starting_structure": "a guess, made by putting other elements into another crystal's structure, and relaxing or resizing it with learned potentials"}, "ground_state": {"method": "r²SCAN", "program": "our DFT code", "energy_above_hull_meV_per_atom": 0, "magnetic_order": "none"}, "run_times": {"this_property": ["Our DFT code, r²SCAN single point with Bader charges (12 atoms, 600 k-points): 38 s on 4 vCPUs (AMD EPYC)."]}}